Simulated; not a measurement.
{"formula": "YV2Ir2", "space_group": "I4/mmm", "property": "plasma frequency and Fermi velocity", "method": {"name": "r²SCAN", "program": "The DFT code and BoltzTraP2 26.3.1", "known_error": "In our tests on 28 metals, its plasma frequencies missed the measured ones by 13% in the median and were mostly too high, most of all in the magnets Fe and FeSn, at 1.7 and 2.6 times the measured."}, "notes": ["BoltzTraP2 interpolated the bands from 288 irreducible k-points. The sums over the Fermi surface are at 300 K, without spin–orbit coupling. The plasma frequency is Drude's, unscreened. All electrons are taken to have one mean free path λ, which isn't calculated. Correlations that make electrons heavier are left out.", "These are the figures of the magnetic order that is given, and can change much with that order."], "caution": "The crystal's structure or ground state is in some doubt; see the notes after the results.", "structure": {"cell": {"a": 4.192, "c": 10.237}, "sites": [["Y", "2a", 0, 0, 0], ["V", "4d", 0, 0.5, 0.25], ["Ir", "4e", 0, 0, 0.3729]], "relaxed_in": "r²SCAN", "starting_structure": "a guess, made by putting other elements into a known structure and scaling its cell"}, "values": {"plasma_frequency_eV": 3.35, "rms_fermi_velocity_1e5_m_per_s": 3.91, "resistivity_times_mean_free_path_1e-16_ohm_m2": 18.1, "lowest_plasma_frequency_eV": 2.45, "highest_plasma_frequency_eV": 3.72, "resistivity_times_mean_free_path_along_best_axis_1e-16_ohm_m2": 15.0, "resistivity_times_mean_free_path_along_worst_axis_1e-16_ohm_m2": 31.3}, "ground_state": {"method": "r²SCAN", "program": "dft", "energy_above_hull_meV_per_atom": 89, "magnetic_order": "antiferromagnetic"}, "notes_on_the_results": {"notes": ["The plasma frequency is 3.72 eV in the ab plane and 2.45 along c, with a root mean square of 3.35. On their own k-mesh, these sums have 0.51 states per eV and atom at the Fermi level.", "The resistivity times λ is 15.0 × 10⁻¹⁶ Ω m² in the ab plane and 31.3 along c, with a harmonic mean of 18.1.", "The remaining notes are on the crystal's structure and ground state.", "Only some starts reach its moments, and DFT often gives such a metal moments that the real one lacks, so this one's may not be real."]}, "run_times": {"this_property": ["r²SCAN single point with band energies, 5 runs (10 atoms, 486 k-points, spin-polarised): from 17 s (bands at 50 k-points) to 43 s (bands at 320 k-points) on 16 vCPUs (AMD EPYC), summing to 2.5 min.", "BoltzTraP2, band interpolation and Boltzmann transport, 3 runs (10 atoms, 12 bands): from 4 s (50 irreducible k-points) to 6 s (288 irreducible k-points) on 4 vCPUs (Intel Xeon), summing to 15 s.", "Together these used 42 vCPU-minutes."]}}